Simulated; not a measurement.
{"series": "Local modes of C_Si–N_C in 4H-SiC, by charge", "what_changes": "the charge", "about": "These values are gathered from the members' own records, and the series may have further members that aren't given here. A pair of members is compared in the methods that have both. The methods disagree on it if two put it in opposite orders, each by more than any stated margin, and it's otherwise too close to tell if one is within that margin. Signs are counted likewise. A percentage is null where the mean size is within the margin. Agreement between methods doesn't show that they're right.", "quantities": [{"quantity": "the harmonic wavenumber of the highest local vibrational mode of the defect's light atoms and their neighbours, in cm⁻¹", "methods_and_checks": ["Plane-wave PAW DFT in VASP, by finite displacements, in cells of 64 to 224 sites. Each method relaxes the defect itself, on one fixed lattice. A mode counts as local only outside the host's phonon bands, so a defect with none may still vibrate faster than one whose mode lies in a gap between them. Another method's value is for the mode that is highest in r²SCAN, though it may not be that method's own highest. It's r²SCAN's value times their ratio, which may be from a smaller cell or fewer k-points. A small v is a vacancy. For modes of heavier atoms, r²SCAN passed a check against 45 measured lines in semiconductors, with none in an oxide. It found no mode for one. Its harmonic values of the rest were 2.0% off on average and 9% at worst, and its changes between defects in one host were 8% off, with the right sign in 269 of the 270 that were over 3%. HSE06 was about 2% off, and PBEsol and RPBE 3 to 4% too low."], "members": [{"member": "-1", "note": "In r²SCAN no such mode was found."}, {"member": "0", "note": "In r²SCAN it lies in the gap between the host's phonon bands, from 627 to 740 cm⁻¹. It's mostly a motion of the atoms about the light ones.", "r²SCAN": 717.0, "HSE06": 722.0, "PBEsol": 700.0, "RPBE": 707.0}, {"member": "+1", "note": "In r²SCAN it lies 5% above the host's phonon bands, but so near them that the longest longitudinal optical waves, which the cell lacks, may reach it. The light atom with the largest share is C (52%), which is nearest to C at 1.53 Å and C at 1.53 Å.", "r²SCAN": 1003.0, "HSE06": 1035.0, "PBEsol": 1020.0, "RPBE": 1009.0}], "agreement": {"margin": 10.0, "all methods": {"on_each_member's_sign": {"agree": 2, "disagree": 0}, "on_each_pair's_order": {"agree": 1, "disagree": 0}}, "HSE06 against r²SCAN": {"on_each_member's_sign": {"agree": 2, "disagree": 0}, "on_each_pair's_order": {"agree": 1, "disagree": 0}, "mean_difference": 18.5, "mean_absolute_difference_as_percent_of_the_mean_size": 2.2, "mean_absolute_difference_in_changes_between_members_as_percent_of_their_mean_size": 9.4}, "PBEsol against r²SCAN": {"on_each_member's_sign": {"agree": 2, "disagree": 0}, "on_each_pair's_order": {"agree": 1, "disagree": 0}, "mean_difference": 0.0, "mean_absolute_difference_as_percent_of_the_mean_size": 2.0, "mean_absolute_difference_in_changes_between_members_as_percent_of_their_mean_size": 11.9}, "RPBE against r²SCAN": {"on_each_member's_sign": {"agree": 2, "disagree": 0}, "on_each_pair's_order": {"agree": 1, "disagree": 0}, "mean_difference": -2.0, "mean_absolute_difference_as_percent_of_the_mean_size": 0.9, "mean_absolute_difference_in_changes_between_members_as_percent_of_their_mean_size": 5.6}}}]}